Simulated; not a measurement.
{"material": "Fd-3m LiZn(110) on Cmc2₁ Y₃GaO₆(110)", "family": "metals on semiconductors and insulators", "design": {"substrate": "Y3GaO6", "film": "LiZn", "fit": 1}, "method": "One abrupt interface between two stoichiometric slabs in vacuum, at 0 K, with the film strained to the substrate. Indices are on the axes of each space group's standard setting. Each crystal was relaxed beforehand in r²SCAN+rVV10 in VASP. The learned potential PET-MAD ranked its faces and endings, and with D3 chose the arrangement, and but for magnetic metals and some other magnets set the film's thinning and inner displacements and each slab's far face, which DFT holds as they are. r²SCAN+rVV10 in our DFT code (PAW, 480 eV, dipole correction) relaxed up to 6 Å on each side of the interface, and the same atoms of each slab alone, for up to three pairs of endings. The values are those of the pair with the highest work of separation less the cost of its two cuts, which is the potential's less what the bare slabs gain in DFT. Band edges are those of the unstrained bulk crystals in HSE06, plus any spin–orbit shift from r²SCAN in VASP, lined up by the atoms' potentials in each slab's middle, and followed to the interface along any field there.", "check_against_measurements": {"summary": "The barriers were compared with published measurements on 249 pairs, whatever face was measured and with a pair's two barriers related by its measured gap, and were 0.45 eV off for electrons and 0.53 for holes (root mean square), with the largest misses on wide gaps. Their differences between two substrates under one metal beat predicting none, though for electrons only narrowly without the gaps of over 5 eV, but those between two metals on one substrate didn't: they were 0.44 eV off against 0.38, though 70% of those measured at 0.2 eV or more had the right sign. The works were compared with those of 62 pairs, mostly from liquid drops on ceramics or glass and then raised by 28% (the median by which the solid metals' calculated surface energies exceed their liquids' measured surface tensions), and were 0.76 J/m² too high on average, most of all on nitrides, SiC and diamond, and their differences were worse than predicting none (1.04 against 0.54 J/m²). The dipole is unchecked. Where two metals' barriers were calculated to differ by 0.65 eV or more, the measured difference was typically a third of that, so a ranking of metals is the calculation's, and may not hold in real contacts. The 25 electron barriers that were calculated at 0.6 eV or less, with 1.5 eV or more for holes, were 0.5 eV too low on average. About a fifth of the library was added after this comparison: most of its magnets, ordered alloys and semimetals, every crystal of over 24 atoms, and those with Pr, Nd or a noble gas. Eleven electron barriers with those metals, seven of them Cr's, were then 0.77 eV off, or 0.43 without Cr on BN, which was 2.2 eV too low. Three more were stopped unfinished.", "properties": {"electron barrier": {"bar": "missed, with an error in a change of substrate of 0.63 eV, against a bar of 0.40 and 1.31 for predicting no change", "least_change_taken_as_resolved": "0.65 eV"}, "hole barrier": {"bar": "missed, with an error in a change of substrate of 0.80 eV, against a bar of 0.40 and 1.71 for predicting no change", "least_change_taken_as_resolved": "0.8 eV"}}, "failed": {"a barrier's change between two metals on one substrate": "an error of 0.44 eV, against a bar of 0.40 and 0.38 for predicting no change", "work of separation": "an error in a change of 1.04 J/m², against a bar of 0.45 and 0.54 for predicting no change"}}, "known_limit": "Against measurements of liquid metals on crystals with a gap, this method's works of separation did worse than predicting no change. They are those of ideal, clean faces, and can be many times the measured ones, above all on diamond, SiC and nitrides.", "warnings": ["Nothing tests how far the two crystals would react in time, or whether this interface could be grown. Other faces, endings or oxygen contents can give very different values."], "caution": "Some of these results are doubtful; see the notes after them.", "substrate": {"formula": "Y3GaO6", "space_group": "Cmc2_1", "lattice_lengths_A": [8.82, 11.061, 5.396], "face": "(110)", "cells_in_the_ending": 1, "outer_planes_before_relaxing": "O, YO at 0.4 Å, GaO at 1.1 Å, YO at 1.9 Å", "on_the_relaxed_bare_face": "each element's outermost atom lies at a depth of 0.0 Å for O, 0.3 Å for Y and 0.7 Å for Ga", "hse06_gap_eV": 5.43, "r2scan_rvv10_gap_without_spin_orbit_coupling_eV": 4.34, "spin_orbit_coupling_included": true, "bare_ionisation_energy_eV": 6.37, "bare_electron_affinity_eV": 0.93}, "film": {"formula": "LiZn", "space_group": "Fd-3m", "lattice_lengths_A": [6.076, 6.076, 6.076], "face": "(110)", "cells_in_the_ending": 1, "outer_planes_before_relaxing": "Li₂Zn₂, Li₂Zn₂ at 2.1 Å", "on_the_relaxed_bare_face": "each element's outermost atom lies at a depth of 0.0 Å for Li and 0.3 Å for Zn", "note": "The lattice lengths are the unstrained crystal's, and the bare levels the strained film's.", "bare_work_function_eV": 3.91}, "fit": "3 cells of LiZn(110) on 2 of Y₃GaO₆(110), with [1-1-2] along [1-10], in 76.3 Å² and 192 atoms; the film is strained by +2.5% and −5.0% in the plane and +0.9% along its normal", "values": {"electron_barrier_eV": 1.11, "hole_barrier_eV": 4.32, "work_of_separation_J_per_m2": 1.19, "shortest_distance_across_A": 1.87, "interface_dipole_eV": 1.87}, "standard_errors": {}, "definitions": {"electron_barrier_eV": "The substrate's conduction edge less the Fermi level.", "hole_barrier_eV": "The Fermi level less the substrate's valence edge.", "work_of_separation_J_per_m2": "The energy to part the interface into two relaxed slabs, with the film still strained.", "shortest_distance_across_A": "The shortest distance between an atom of the substrate and one of the film.", "interface_dipole_eV": "How far joining raises the film's levels against the substrate's, from where a common vacuum level puts them."}, "search": ["the learned potential PET-MAD, with D3's dispersion, relaxed 32 placings, and has a work of separation of 1.33 J/m² for this one", "Y₃GaO₆ ends, before relaxing and in one cell of its face, in O, YO at 0.4 Å, GaO at 1.1 Å, YO at 1.9 Å", "LiZn ends, before relaxing and in one cell of its face, in Li₂Zn₂, Li₂Zn₂ at 2.1 Å"], "other_endings": [], "bonding": "shortest distance across 1.87 Å (Li–O, the film's atom first); contacts within 1.17 times their covalent radii and 0.7 Å of both atoms' shortest: Li–O 7.9 per nm² at 1.87–2.09 Å, Zn–Y 5.2 per nm² at 3.08–3.50 Å, Li–Y 1.3 per nm² at 3.38 Å", "structure": {"cell_A": [[0.0, 7.073, 0.0], [-10.792, 0.0, 0.0], [0.0, 0.0, 46.08]], "symbols": "O Y O Ga O Y O O Y O O Y O O Y O Ga O Y O O Y O Ga O Y O O Y O O Y O O Y O Ga O Y O O Y O Ga O Y O O Y O O Y O O Y O Ga O Y O O Y O Ga O Y O O Y O O Y O O Y O Ga O Y O O Y O Ga O Y O O Y O O Y O O Y O Ga O Y O O Y O Ga O Y O O Y O O Y O O Y O Ga O Y O Li Li Zn Zn Li Li Zn Zn Li Li Zn Zn Li Li Zn Zn Li Li Zn Zn Li Li Zn Zn Li Li Zn Zn Li Li Zn Zn Li Li Zn Zn Li Li Zn Zn Li Li Zn Zn Li Li Zn Zn Li Li Zn Zn Li Li Zn Zn Li Li Zn Zn Li Li Zn Zn Li Li Zn Zn Li Li Zn Zn", "substrate_atoms": 120, "positions_from_the_learned_potential_A": [[-3.88, 6.77, 6.58], [-3.14, 4.75, 6.86], [-4.02, 2.82, 6.82], [-3.19, 1.25, 7.31], [-1.4, 1.38, 7.64], [-0.22, 6.66, 8.24], [-1.47, 4.74, 8.12], [-4.22, 4.93, 8.68], [-5.44, 3.0, 8.77], [-4.13, 1.09, 9.0], [-1.4, 6.8, 10.13], [-2.71, 4.8, 10.3], [-1.48, 2.92, 10.51], [-4.18, 3.19, 10.8], [-2.96, 1.34, 10.91], [-4.0, 6.39, 11.52], [-0.42, 6.58, 11.68], [-1.39, 5.1, 12.29], [-0.25, 3.15, 12.41], [-1.2, 0.84, 12.75], [-3.89, 1.51, 13.29], [-2.95, 6.28, 13.62], [-4.09, 4.33, 13.75], [-3.12, 2.85, 14.35], [-1.3, 3.04, 14.5], [-0.25, 1.02, 15.07], [-1.48, 6.24, 15.24], [-4.18, 6.53, 15.47], [-5.4, 4.61, 15.76], [-4.09, 2.59, 15.93], [-1.39, 1.34, 17.0], [-2.7, 6.38, 17.17], [-1.48, 4.47, 17.45], [-4.18, 4.76, 17.69], [-2.95, 2.9, 17.85], [-3.99, 0.88, 18.42], [-0.42, 1.08, 18.58], [-1.39, 6.67, 19.18], [-0.25, 4.72, 19.31], [-1.2, 2.41, 19.64], [-3.89, 3.09, 20.18], [-2.95, 0.78, 20.52], [-4.09, 5.9, 20.64], [-3.11, 4.43, 21.2], [-1.3, 4.61, 21.43], [-0.24, 2.59, 21.96], [-1.46, 0.74, 22.14], [-4.17, 1.02, 22.41], [-5.39, 6.2, 22.65], [-4.08, 4.17, 22.8], [-1.35, 2.92, 23.92], [-2.67, 0.89, 24.05], [-1.5, 6.02, 24.29], [-4.16, 6.31, 24.7], [-2.92, 4.38, 24.64], [-3.9, 2.42, 25.41], [-0.41, 2.71, 25.55], [-1.34, 1.17, 26.01], [-0.38, 6.31, 26.15], [-1.12, 4.16, 26.54], [-9.28, 6.77, 6.58], [-8.54, 4.75, 6.86], [-9.42, 2.82, 6.82], [-8.59, 1.25, 7.31], [-6.8, 1.38, 7.64], [-5.62, 6.66, 8.24], [-6.86, 4.74, 8.12], [-9.62, 4.93, 8.68], [-0.04, 3.0, 8.77], [-9.52, 1.09, 9.0], [-6.8, 6.8, 10.13], [-8.1, 4.8, 10.3], [-6.87, 2.92, 10.51], [-9.58, 3.19, 10.8], [-8.36, 1.34, 10.91], [-9.4, 6.39, 11.52], [-5.81, 6.58, 11.68], [-6.78, 5.1, 12.29], [-5.65, 3.15, 12.41], [-6.59, 0.84, 12.75], [-9.29, 1.51, 13.29], [-8.34, 6.28, 13.62], [-9.48, 4.33, 13.75], [-8.51, 2.85, 14.35], [-6.69, 3.04, 14.5], [-5.65, 1.02, 15.07], [-6.87, 6.24, 15.24], [-9.57, 6.53, 15.47], [-10.79, 4.61, 15.76], [-9.48, 2.59, 15.93], [-6.78, 1.34, 17.0], [-8.09, 6.38, 17.17], [-6.87, 4.47, 17.45], [-9.57, 4.76, 17.69], [-8.34, 2.9, 17.85], [-9.39, 0.88, 18.42], [-5.81, 1.08, 18.58], [-6.78, 6.67, 19.18], [-5.65, 4.72, 19.31], [-6.59, 2.41, 19.64], [-9.29, 3.09, 20.18], [-8.34, 0.78, 20.52], [-9.48, 5.9, 20.64], [-8.5, 4.43, 21.2], [-6.69, 4.61, 21.46], [-5.64, 2.59, 21.95], [-6.87, 0.75, 22.14], [-9.57, 1.01, 22.42], [-10.78, 6.17, 22.64], [-9.44, 4.18, 22.81], [-6.73, 2.82, 23.99], [-8.11, 0.91, 24.05], [-6.89, 6.13, 24.32], [-9.57, 6.3, 24.72], [-8.25, 4.43, 24.66], [-9.39, 2.53, 25.3], [-5.71, 2.62, 25.57], [-6.72, 1.23, 26.35], [-5.71, 6.33, 26.18], [-6.2, 4.2, 26.38], [-2.69, 0.64, 39.49], [-10.64, 0.51, 39.5], [-9.0, 5.37, 39.23], [-0.74, 5.21, 39.23], [-9.88, 6.51, 37.13], [-10.66, 4.07, 37.13], [-1.76, 6.48, 37.29], [-0.8, 1.73, 37.29], [-2.61, 0.54, 35.08], [-10.74, 0.6, 35.08], [-1.71, 2.91, 35.11], [-0.85, 5.3, 35.11], [-9.75, 6.4, 33.02], [-10.69, 4.14, 33.12], [-1.63, 6.48, 33.0], [-0.9, 1.81, 32.93], [-2.66, 0.44, 30.96], [-10.62, 0.5, 30.98], [-8.86, 5.29, 30.86], [-0.78, 5.17, 30.9], [-9.28, 6.73, 28.79], [-10.69, 4.09, 28.3], [-1.6, 6.48, 29.0], [-0.42, 1.53, 28.77], [-9.89, 3.0, 39.49], [-7.05, 2.87, 39.5], [-5.4, 0.66, 39.23], [-7.94, 0.5, 39.23], [-6.28, 1.79, 37.13], [-7.07, 6.43, 37.13], [-8.95, 1.77, 37.29], [-8.0, 4.09, 37.29], [-9.81, 2.9, 35.08], [-7.14, 2.96, 35.08], [-8.91, 5.27, 35.11], [-8.04, 0.59, 35.11], [-6.33, 1.75, 33.04], [-7.03, 6.41, 32.87], [-8.98, 1.7, 33.02], [-8.0, 4.04, 32.92], [-9.97, 3.03, 31.11], [-6.73, 3.14, 30.61], [-5.29, 0.73, 30.91], [-7.93, 0.74, 30.91], [-8.43, 2.04, 26.79], [-6.35, 1.47, 28.31], [-8.86, 2.24, 29.17], [-8.04, 4.45, 28.46], [-6.29, 5.36, 39.49], [-3.45, 5.22, 39.5], [-1.81, 3.01, 39.23], [-4.34, 2.85, 39.23], [-2.69, 4.15, 37.13], [-3.47, 1.71, 37.13], [-5.35, 4.13, 37.29], [-4.4, 6.45, 37.29], [-6.21, 5.25, 35.08], [-3.54, 5.31, 35.08], [-5.31, 0.55, 35.11], [-4.44, 2.95, 35.11], [-2.55, 4.14, 32.94], [-3.63, 1.89, 32.83], [-5.37, 4.16, 32.93], [-4.34, 6.45, 32.88], [-6.42, 5.77, 30.11], [-3.68, 4.78, 30.57], [-1.7, 2.83, 30.57], [-3.93, 2.25, 29.42], [-2.43, 4.22, 28.02], [-2.95, 1.58, 26.97], [-5.28, 4.21, 28.39], [-4.1, 6.7, 28.79]], "relaxed_positions_A": [[-3.88, 6.77, 6.58], [-3.14, 4.75, 6.86], [-4.02, 2.82, 6.82], [-3.19, 1.25, 7.31], [-1.4, 1.38, 7.64], [-0.22, 6.66, 8.24], [-1.47, 4.74, 8.12], [-4.22, 4.93, 8.68], [-5.44, 3.0, 8.77], [-4.13, 1.09, 9.0], [-1.4, 6.8, 10.13], [-2.71, 4.8, 10.3], [-1.48, 2.92, 10.51], [-4.18, 3.19, 10.8], [-2.96, 1.34, 10.91], [-4.0, 6.39, 11.52], [-0.42, 6.58, 11.68], [-1.39, 5.1, 12.29], [-0.25, 3.15, 12.41], [-1.2, 0.84, 12.75], [-3.89, 1.51, 13.29], [-2.95, 6.28, 13.62], [-4.09, 4.33, 13.75], [-3.12, 2.85, 14.35], [-1.3, 3.04, 14.5], [-0.25, 1.02, 15.07], [-1.48, 6.24, 15.24], [-4.18, 6.53, 15.47], [-5.4, 4.61, 15.76], [-4.09, 2.59, 15.93], [-1.39, 1.34, 17.0], [-2.7, 6.38, 17.17], [-1.48, 4.47, 17.45], [-4.18, 4.76, 17.69], [-2.95, 2.9, 17.85], [-3.99, 0.88, 18.42], [-0.42, 1.08, 18.58], [-1.39, 6.67, 19.18], [-0.25, 4.72, 19.31], [-1.2, 2.41, 19.64], [-3.89, 3.09, 20.18], [-2.95, 0.78, 20.52], [-4.09, 5.9, 20.64], [-3.12, 4.42, 21.23], [-1.31, 4.62, 21.4], [-0.25, 2.61, 22.0], [-1.48, 0.76, 22.14], [-4.19, 1.01, 22.37], [-5.41, 6.2, 22.66], [-4.09, 4.17, 22.81], [-1.38, 2.95, 23.92], [-2.72, 0.91, 24.06], [-1.54, 6.06, 24.28], [-4.22, 6.31, 24.68], [-2.94, 4.42, 24.71], [-3.99, 2.45, 25.37], [-0.45, 2.72, 25.58], [-1.42, 1.2, 25.99], [-0.4, 6.35, 26.15], [-1.15, 4.21, 26.5], [-9.28, 6.77, 6.58], [-8.54, 4.75, 6.86], [-9.42, 2.82, 6.82], [-8.59, 1.25, 7.31], [-6.8, 1.38, 7.64], [-5.62, 6.66, 8.24], [-6.86, 4.74, 8.12], [-9.62, 4.93, 8.68], [-0.04, 3.0, 8.77], [-9.52, 1.09, 9.0], [-6.8, 6.8, 10.13], [-8.1, 4.8, 10.3], [-6.87, 2.92, 10.51], [-9.58, 3.19, 10.8], [-8.36, 1.34, 10.91], [-9.4, 6.39, 11.52], [-5.81, 6.58, 11.68], [-6.78, 5.1, 12.29], [-5.65, 3.15, 12.41], [-6.59, 0.84, 12.75], [-9.29, 1.51, 13.29], [-8.34, 6.28, 13.62], [-9.48, 4.33, 13.75], [-8.51, 2.85, 14.35], [-6.69, 3.04, 14.5], [-5.65, 1.02, 15.07], [-6.87, 6.24, 15.24], [-9.57, 6.53, 15.47], [-10.79, 4.61, 15.76], [-9.48, 2.59, 15.93], [-6.78, 1.34, 17.0], [-8.09, 6.38, 17.17], [-6.87, 4.47, 17.45], [-9.57, 4.76, 17.69], [-8.34, 2.9, 17.85], [-9.39, 0.88, 18.42], [-5.81, 1.08, 18.58], [-6.78, 6.67, 19.18], [-5.65, 4.72, 19.31], [-6.59, 2.41, 19.64], [-9.29, 3.09, 20.18], [-8.34, 0.78, 20.52], [-9.48, 5.9, 20.64], [-8.51, 4.43, 21.23], [-6.7, 4.61, 21.42], [-5.66, 2.6, 21.98], [-6.88, 0.75, 22.12], [-9.58, 1.01, 22.38], [-10.8, 6.19, 22.66], [-9.46, 4.18, 22.81], [-6.77, 2.83, 23.95], [-8.13, 0.93, 24.05], [-6.93, 6.14, 24.3], [-9.62, 6.32, 24.67], [-8.29, 4.46, 24.72], [-9.43, 2.52, 25.29], [-5.79, 2.66, 25.57], [-6.76, 1.23, 26.29], [-5.76, 6.3, 26.2], [-6.49, 4.21, 26.31], [-2.68, 0.5, 39.6], [-10.63, 0.36, 39.61], [-8.99, 5.22, 39.33], [-0.73, 5.07, 39.33], [-9.87, 6.36, 37.24], [-10.65, 3.92, 37.23], [-1.75, 6.34, 37.39], [-0.79, 1.59, 37.39], [-2.6, 0.39, 35.18], [-10.73, 0.45, 35.18], [-1.7, 2.76, 35.21], [-0.84, 5.16, 35.21], [-9.67, 6.27, 33.06], [-10.69, 4.04, 33.2], [-1.61, 6.35, 33.07], [-0.88, 1.67, 33.0], [-2.71, 0.27, 31.07], [-10.6, 0.36, 31.02], [-8.83, 5.17, 30.82], [-0.85, 5.07, 30.88], [-9.07, 6.77, 28.74], [-10.51, 4.2, 28.43], [-1.55, 6.66, 29.03], [-0.15, 1.58, 28.77], [-9.88, 2.85, 39.6], [-7.04, 2.72, 39.61], [-5.39, 0.51, 39.33], [-7.93, 0.35, 39.33], [-6.27, 1.64, 37.24], [-7.06, 6.28, 37.23], [-8.94, 1.62, 37.39], [-7.99, 3.94, 37.39], [-9.8, 2.75, 35.18], [-7.13, 2.81, 35.18], [-8.9, 5.12, 35.21], [-8.03, 0.44, 35.21], [-6.34, 1.62, 33.13], [-6.96, 6.25, 32.85], [-8.99, 1.59, 33.11], [-7.99, 3.92, 32.98], [-10.0, 2.92, 31.19], [-6.56, 3.17, 30.69], [-5.25, 0.68, 31.0], [-7.92, 0.71, 30.97], [-8.49, 2.0, 26.82], [-6.3, 1.48, 28.32], [-8.63, 2.36, 29.27], [-7.77, 4.48, 28.31], [-6.28, 5.21, 39.6], [-3.44, 5.08, 39.61], [-1.8, 2.87, 39.33], [-4.33, 2.71, 39.33], [-2.68, 4.0, 37.24], [-3.46, 1.56, 37.23], [-5.34, 3.98, 37.39], [-4.39, 6.3, 37.39], [-6.2, 5.11, 35.18], [-3.53, 5.17, 35.18], [-5.3, 0.4, 35.21], [-4.43, 2.8, 35.21], [-2.52, 4.0, 33.02], [-3.61, 1.76, 32.95], [-5.33, 4.02, 33.08], [-4.31, 6.33, 33.02], [-6.4, 5.87, 29.98], [-3.68, 4.71, 30.74], [-1.68, 2.65, 30.58], [-3.89, 2.12, 29.41], [-2.33, 4.28, 28.11], [-3.01, 1.64, 26.95], [-5.07, 4.21, 28.54], [-4.05, 6.64, 28.75]], "largest_force_eV_per_A": 0.077}, "notes_on_the_results": {"warnings": ["The joined cell has rearranged, moving an atom of Li in LiZn by 3.0 Å, and another search could end elsewhere.", "The crystals have begun to react or mix, and the values include that. These atoms have lost at least half of their shortest bonds to their own crystal, and are bonded to the other: 1 Li of LiZn (from Li to O)."]}, "run_times": ["structure search with the learned potential PET-MAD and D3 (192 atoms): 333 s on 16 vCPUs (Intel Xeon).", "r²SCAN+rVV10 potentials and edges of a bulk crystal in our DFT code (20 atoms): 9 s on 16 vCPUs (AMD EPYC).", "HSE06 band edges of a bulk crystal in our DFT code (20 atoms): 7 s on 60 vCPUs (AMD EPYC).", "r²SCAN+rVV10 relaxation of a slab in our DFT code, 3 runs (72 to 192 atoms): 83 to 768 s each on 16 vCPUs (Intel Xeon).", "r²SCAN+rVV10 single point of a slab in our DFT code (192 atoms): 287 s on 60 vCPUs (Intel Xeon).", "r²SCAN+rVV10 single point of a slab in our DFT code, 2 runs (72 to 120 atoms): 76 to 433 s each on 16 vCPUs (Intel Xeon)."]}